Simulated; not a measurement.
{"property": "cleavage with guests", "host": "Al2O3", "host_structure": "corundum-type", "plane": "(0 1 -1 2)", "guest": "H between sites", "coverage": "4.1 per nm², which is 1 in 1 of the plane's own cells", "series": ["The cleavage of corundum-type Al2O3 on (0 1 -1 2), with guests between sites, 1 in 1 cell", "The cleavage of corundum-type Al2O3 on (0 1 -1 2), with H between sites"], "definition": "The guests lie in an ordered sheet at the cut. The work of separation is the energy to part the crystal at a cut, per unit area, and so is the sum of the two new faces' energies. The rigid one moves the two sides apart with no atom relaxed, and the traction is its slope with the opening. The relaxed work's change for each guest is the guest's energy on the new face less that in the crystal, which is the segregation energy in Rice and Wang's theory of embrittlement. A negative one weakens the crystal. The number of guests is fixed, as in a fast fracture, and every cell is neutral. The relaxed work takes them from their lowest form in the crystal to their lowest on a face, and the rigid one parts the crystal as it has relaxed around them. The rigid values are those of one cut. The cut one layer further along, or one that leaves the guests on the other half, can be weaker. Other defects of the same atoms in the crystal, such as a guest on a host atom's site, with that atom pushed out, weren't searched, and may be lower. The z axis is the plane's normal, so a slab's upper face is (0 1 -1 2).", "method": "r²SCAN in VASP 6.6.1 (a patched build), on 30 sites that are 10.4 Å thick, in a cell of 4.76 × 5.13 Å, with about 12.5 Å of vacuum once they're apart. The learned potential PET-MAD ranked the plane's cuts, of which r²SCAN's lowest was taken, and searched the clean faces for a reconstruction in this cell. It then relaxed the guest from a grid over the faces and from just under them, and from the crystal's empty spheres and bonds near the cut, in 214 relaxations. r²SCAN relaxed the lowest forms, and every value and structure here is DFT's. In the crystal the plane's lattice and the cell's lean were held, and its height relaxed on the coarser mesh, so the traction at no opening isn't quite zero. Moments were tried with the guest in the crystal and on a face. Proposed forms in which a layer peels off were left out, since in a metastable crystal they begin another phase. So were clean faces on which the search's heat or hard shakes had put an atom on another element's site, or sunk one metal below another, which takes diffusion. The slab's middle, with 10 of its atoms, was held as in the crystal. The rest was relaxed on 8 k-points, and the energy is on 32 k-points, with Gaussian smearing of 0.07 eV and, where its faces differ, a dipole correction. A relaxation had that only if the slab has a gap and its two vacuum levels differ by over 1 eV. The closed cell has the same points in the plane, and its cut was opened by lengthening its third vector, with fewer points along that as it opens. All values are from plane waves to 600 eV and the PAW datasets Al, O_GW_new and H_GW. Stresses were corrected for the basis's Pulay stress. Moments, parallel on each face, were tried on the atoms that lose bonds, in the rigid cut and in any low slab with a gap under 0.6 eV. A magnetic state is given if it's over 4 meV lower, so where moments are just setting in, a traction can be too high by a few per cent of the peak. PBEsol and r²SCAN+rVV10 repeated the key energies, and the traction at r²SCAN's peak, as single points on its structures, strained to their own lattices, but for r²SCAN+rVV10, which is on r²SCAN's. HSE06 repeated the relaxed work on the unstrained structures and 12 k-points, with r²SCAN's change to the finer mesh added. The other functionals had the starting moments of r²SCAN's magnetic states, and tried no others. Bader's charges are from critic2. Neighbours are listed out to 2.26 Å, or to 1.22 times the nearest one's distance if that is more, and gaps are those on the k-mesh. There is no spin–orbit coupling, zero-point motion or temperature.", "known_errors": "Values of this sort haven't been checked against measurements. In a few tests, a finer k-mesh, a thicker slab or single points in a second code, our DFT code, moved a guest's change in the relaxed work by about 0.01 eV, or under 1% of its cell's work. A harder search of 9 random cases moved none by over 0.01 eV. Those forms are included, but a face, or a guest on a site, may have a lower one too. The changes in the rigid work and the traction depend far more on the guest's form, and on how it lies to the cut: with N in AlN, two equally low forms give the first as 0.0 and −1.0 eV. ", "doubts": ["Some of these results are doubtful; see the notes after them."], "change_in_the_relaxed_work_eV_per_guest": {"r2SCAN": -2.09, "PBEsol": -1.96, "r2SCAN+rVV10": -2.08, "HSE06": -2.17}, "agreement_on_that_change": "The methods agree on the sign. They span 0.21 eV, or 10% of their mean size.", "change_in_the_relaxed_work_percent": {"r2SCAN": -34.9, "PBEsol": -34.7, "r2SCAN+rVV10": -31.2, "HSE06": -39.3}, "change_in_the_rigid_work_eV_per_guest": {"r2SCAN": -1.26, "PBEsol": -1.14, "r2SCAN+rVV10": -1.24}, "change_in_the_peak_traction_percent": {"r2SCAN": -14.6, "PBEsol": -14.5, "r2SCAN+rVV10": -14.3}, "agreement_on_the_traction's_change": "The methods agree on the sign. They span 0.3 percentage points, or 2% of their mean size.", "relaxed_work_of_separation_J_per_m2": {"with_guests": {"r2SCAN": 2.56, "PBEsol": 2.4, "r2SCAN+rVV10": 3.03, "HSE06": 2.21}, "clean": {"r2SCAN": 3.94, "PBEsol": 3.68, "r2SCAN+rVV10": 4.4, "HSE06": 3.63}}, "peak_traction_GPa": {"with_guests": {"r2SCAN": 36.8, "PBEsol": 34.4, "r2SCAN+rVV10": 38.0}, "clean": {"r2SCAN": 43.1, "PBEsol": 40.2, "r2SCAN+rVV10": 44.4}}, "cut": {"bonds_broken_in_the_cell": "4 Al–O of 1.86 Å", "outermost_atoms": "2 O on both faces", "gap_between_its_atomic_planes_ang": 1.35}, "perfect_crystal_r2SCAN": {"space_group": "R-3c (167)", "conventional_cell_to_which_the_indices_refer": {"a_ang": 4.755, "c_ang": 12.986, "gamma": 120.0}, "gap_eV": 7.19, "atoms": [{"element": "O", "neighbours_ang": "2 Al at 1.855, 2 Al at 1.967", "bader_charge_e": -1.68}, {"element": "Al", "neighbours_ang": "3 O at 1.855, 3 O at 1.967", "bader_charge_e": 2.52}]}, "guest_in_the_crystal_r2SCAN": {"distance_from_the_cut's_middle_ang": 0.0, "neighbours_ang": "2 Al at 1.923, 6 O at 2.034", "bader_charge_e": -0.1, "moment_muB": 0.37, "expansion_along_the_normal_ang": 0.06, "gap_eV": 3.0, "starts_on_the_coarser_mesh": [{"start": "one of the search's", "energy_eV": 0.72, "distance_from_the_cut's_middle_ang": 0.0, "neighbours_ang": "2 Al at 1.896, 6 O at 2.044"}, {"start": "one of the search's", "energy_eV": 0.72, "distance_from_the_cut's_middle_ang": 0.01, "neighbours_ang": "2 Al at 1.896, 2 O at 2.033, 3 O at 2.047, 1 O at 2.058"}, {"start": "one of the search's", "energy_eV": 0.72, "distance_from_the_cut's_middle_ang": 0.0, "neighbours_ang": "2 Al at 1.896, 4 O at 2.041, 2 O at 2.051"}, {"start": "a trial of moments on every atom", "ended": "as the one given"}, {"start": "a trial of moments on every atom", "energy_eV": 0.0}, {"start": "a trial of moments on every atom", "energy_eV": 0.0}, {"start": "the largest empty sphere, with a moment", "energy_eV": 0.0}, {"start": "a shake of the best", "energy_eV": 0.0}], "structure": {"cell_ang": [[4.755, 0.0, 0.0], [0.0, 5.126, 0.0], [-2.378, -1.492, 10.498]], "atoms_ang": ["O -1.764 6.381 0.752", "O -0.816 3.755 0.753", "Al 2.309 -0.557 1.109", "Al -0.068 7.130 1.099", "O 0.861 5.685 1.868", "O 1.379 3.127 1.820", "Al 2.308 1.682 2.537", "Al -0.068 9.353 2.545", "O 3.045 5.009 2.886", "O 3.959 2.444 2.895", "O 0.666 4.154 4.245", "O 1.588 1.599 4.243", "Al 4.691 -2.762 4.601", "Al 2.315 4.933 4.596", "O 3.235 3.487 5.308", "O 3.771 0.920 5.308", "Al 4.691 -0.526 6.020", "Al 2.315 7.168 6.015", "O 5.418 2.808 6.372", "O 6.340 0.252 6.371", "O 3.047 1.963 7.721", "O 3.961 -0.603 7.730", "Al 7.074 -4.946 8.071", "Al 4.698 2.724 8.079", "O 5.627 1.279 8.796", "O 6.145 -1.278 8.748", "Al 7.074 -2.724 9.517", "Al 4.697 4.964 9.507", "O 7.822 0.651 9.863", "O 8.770 -1.974 9.864", "H -0.064 5.512 0.059"]}}, "guest_on_a_face_r2SCAN": {"face": "upper", "height_over_the_host's_outermost_atom_ang": 0.66, "neighbours_ang": "1 O at 0.990", "bader_charge_e": 0.57, "moment_muB": 0.01, "slab_gap_eV": 0.83, "ionisation_energy_of_the_highest_filled_level_which_may_be_a_surface_state_eV": {"upper_face": 3.91, "lower_face": 2.79}, "moment_muB_per_cell": 1.0, "starts_on_the_coarser_mesh": [{"start": "one of the search's", "energy_eV": 0.36, "face": "upper", "height_over_the_host's_outermost_atom_ang": 0.71, "neighbours_ang": "1 O at 0.988"}, {"start": "one of the search's", "energy_eV": 0.36, "face": "upper", "height_over_the_host's_outermost_atom_ang": 0.71, "neighbours_ang": "1 O at 0.987"}, {"start": "a trial of moments", "ended": "as the one given"}, {"start": "a trial of moments", "energy_eV": 0.0}, {"start": "a shake of the best", "energy_eV": 0.0}], "structure": {"cell_ang": [[4.755, 0.0, 0.0], [0.0, 5.126, 0.0], [0.0, 0.0, 21.6]], "atoms_ang": ["O -1.613 6.247 6.294", "O -0.764 3.685 6.294", "Al 2.515 -0.547 6.700", "Al -0.137 7.142 6.700", "O 0.931 5.665 7.220", "O 1.447 3.102 7.220", "Al 2.360 1.656 7.986", "Al 0.018 9.345 7.986", "O 3.111 4.960 8.424", "O 4.022 2.398 8.424", "O 0.728 4.131 9.728", "O 1.649 1.568 9.728", "Al 4.755 -2.787 10.085", "Al 2.378 4.902 10.085", "O 3.299 3.456 10.793", "O 3.834 0.893 10.793", "Al 4.755 -0.554 11.501", "Al 2.378 7.135 11.501", "O 5.484 2.780 11.858", "O 6.405 0.217 11.858", "O 3.130 1.897 13.187", "O 4.043 -0.617 13.189", "Al 7.153 -5.014 13.532", "Al 4.763 2.732 13.603", "O 5.723 1.279 14.354", "O 6.238 -1.305 14.307", "Al 7.220 -2.749 14.853", "Al 4.812 4.846 15.192", "O 7.884 0.637 15.393", "O 8.726 -1.936 15.286", "H 2.534 0.208 16.057"]}}, "clean_slab_r2SCAN": {"slab_gap_eV": 4.81, "ionisation_energy_of_the_highest_filled_level_which_may_be_a_surface_state_eV": 6.53, "largest_move_from_the_crystal's_sites_ang": 0.17}, "rigid_opening_with_guests_r2SCAN": {"columns": ["opening_ang", "energy_J_per_m2", "traction_GPa", "gap_eV", "largest_moment_muB"], "rows": ["0 | 0.0 | -0.05 | 3.0 | 0.37", "0.25 | 0.52 | 33.4 | 2.81 | 0.36", "0.39 | 1.019 | 36.8 | 2.68 | 0.35", "0.45 | 1.239 | 36.5 | 2.61 | 0.35", "0.65 | 1.931 | 32.1 | 2.42 | 0.33", "0.9 | 2.631 | 23.9 | 2.21 | 0.32", "1.4 | 3.477 | 11.3 | 1.98 | 0.3", "2.2 | 3.991 | 3.28 | 1.85 | 0.28", "apart | 4.196 | – | 1.96 | 0.28"]}, "rigid_opening_clean_r2SCAN": {"columns": ["opening_ang", "energy_J_per_m2", "traction_GPa", "gap_eV"], "rows": ["0 | 0.0 | -0.04 | 7.19", "0.25 | 0.601 | 38.8 | 6.72", "0.4 | 1.225 | 43.1 | 6.26", "0.45 | 1.44 | 42.9 | 6.1", "0.65 | 2.259 | 38.2 | 5.47", "0.9 | 3.101 | 29.1 | 4.78", "1.4 | 4.142 | 14.0 | 3.81", "2.2 | 4.78 | 4.0 | 3.18", "apart | 5.023 | – | 3.42"]}, "notes_on_the_results": {"doubts": ["The clean slab's relaxation reaches its held middle, whose bonds changed by up to 2.1% and whose forces reach 0.5 eV/Å. So a thicker slab may give a lower work."]}, "run_times": ["r²SCAN relaxation of the crystal, in VASP (10 atoms): 215 s on 32 vCPUs (Intel Xeon).", "a search of cuts and their faces on the learned potential PET-MAD (30 atoms): 221 s on 16 vCPUs (AMD EPYC).", "r²SCAN relaxation of a slab, in VASP, 7 runs (30 to 31 atoms): 140 to 1,709 s each on 16 vCPUs (AMD EPYC, Intel Xeon).", "r²SCAN relaxation of a slab, from a shake, in VASP, 2 runs (30 to 31 atoms): 565 to 1,505 s each on 16 vCPUs (AMD EPYC).", "a search of faces in a wider cell on the learned potential PET-MAD (30 atoms): 198 s on 16 vCPUs (Intel Xeon).", "a search of a guest's sites on the learned potential PET-MAD (30 atoms): 225 s on 16 vCPUs (Intel Xeon).", "r²SCAN single point of the closed cell, in VASP, 5 runs (30 to 31 atoms): 58 to 765 s each on 16 vCPUs (AMD EPYC, Intel Xeon).", "r²SCAN single point of a slab, in VASP, 8 runs (30 to 31 atoms): 211 to 1,580 s each on 16 vCPUs (AMD EPYC).", "r²SCAN single point of a partly opened cut, in VASP, 17 runs (30 to 31 atoms): 177 to 6,009 s each on 16 vCPUs (AMD EPYC, Intel Xeon).", "PBEsol relaxation of the crystal, in VASP (10 atoms): 32 s on 32 vCPUs (AMD EPYC).", "PBEsol single point of the closed cell, in VASP, 2 runs (30 to 31 atoms): 121 to 492 s each on 16 vCPUs (AMD EPYC).", "PBEsol single point of a slab, in VASP, 4 runs (30 to 31 atoms): 160 to 837 s each on 16 vCPUs (AMD EPYC, Intel Xeon).", "PBEsol single point of a partly opened cut, in VASP, 2 runs (30 to 31 atoms): 208 to 502 s each on 16 vCPUs (AMD EPYC, Intel Xeon).", "r²SCAN+rVV10 single point of the closed cell, in VASP, 2 runs (30 to 31 atoms): 155 to 723 s each on 16 vCPUs (AMD EPYC, Intel Xeon).", "r²SCAN+rVV10 single point of a slab, in VASP, 4 runs (30 to 31 atoms): 235 to 1,622 s each on 16 vCPUs (AMD EPYC, Intel Xeon).", "r²SCAN+rVV10 single point of a partly opened cut, in VASP, 2 runs (30 to 31 atoms): 405 to 1,273 s each on 16 vCPUs (AMD EPYC, Intel Xeon).", "HSE06 single point of the closed cell, in VASP, 2 runs (30 to 31 atoms): 521 to 1,957 s each on 32 vCPUs (AMD EPYC).", "HSE06 single point of a slab, in VASP, 2 runs (30 to 31 atoms): 736 to 2,399 s each on 32 vCPUs (AMD EPYC).", "a search of a guest's sites under the faces on the learned potential PET-MAD (30 atoms): 49 s on 16 vCPUs (AMD EPYC).", "a search of a guest's sites in the crystal on the learned potential PET-MAD (30 atoms): 127 s on 16 vCPUs (AMD EPYC).", "r²SCAN relaxation of the crystal with its guest, in VASP, 7 runs (31 atoms): 529 to 1,455 s each on 16 vCPUs (AMD EPYC, Intel Xeon).", "r²SCAN relaxation of the crystal with its guest, from a shake, in VASP (31 atoms): 1,408 s on 16 vCPUs (AMD EPYC)."]}